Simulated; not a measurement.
{"material": "P6/mmm ThNi₂(10-11) on C2/m As₂Te₃(100)", "family": "metals on semiconductors and insulators", "design": {"substrate": "As2Te3", "film": "ThNi2", "fit": 1}, "method": "One abrupt interface between two stoichiometric slabs in vacuum, at 0 K, with the film strained to the substrate. Indices are on the axes of each space group's standard setting. Each crystal was relaxed beforehand in r²SCAN+rVV10 in VASP. The learned potential PET-MAD ranked its faces and endings, and with D3 chose the arrangement, and but for magnetic metals and some other magnets set the film's thinning and inner displacements and each slab's far face, which DFT holds as they are. r²SCAN+rVV10 in our DFT code (PAW, 480 eV, dipole correction) relaxed up to 6 Å on each side of the interface, and the same atoms of each slab alone, for up to three pairs of endings. The values are those of the pair with the highest work of separation less the cost of its two cuts, which is the potential's less what the bare slabs gain in DFT. Band edges are those of the unstrained bulk crystals in HSE06, plus any spin–orbit shift from r²SCAN in VASP, lined up by the atoms' potentials in each slab's middle, and followed to the interface along any field there.", "check_against_measurements": {"summary": "The barriers were compared with published measurements on 249 pairs, whatever face was measured and with a pair's two barriers related by its measured gap, and were 0.45 eV off for electrons and 0.53 for holes (root mean square), with the largest misses on wide gaps. Their differences between two substrates under one metal beat predicting none, though for electrons only narrowly without the gaps of over 5 eV, but those between two metals on one substrate didn't: they were 0.44 eV off against 0.38, though 70% of those measured at 0.2 eV or more had the right sign. The works were compared with those of 62 pairs, mostly from liquid drops on ceramics or glass and then raised by 28% (the median by which the solid metals' calculated surface energies exceed their liquids' measured surface tensions), and were 0.76 J/m² too high on average, most of all on nitrides, SiC and diamond, and their differences were worse than predicting none (1.04 against 0.54 J/m²). The dipole is unchecked. Where two metals' barriers were calculated to differ by 0.65 eV or more, the measured difference was typically a third of that, so a ranking of metals is the calculation's, and may not hold in real contacts. The 25 electron barriers that were calculated at 0.6 eV or less, with 1.5 eV or more for holes, were 0.5 eV too low on average. About a fifth of the library was added after this comparison: most of its magnets, ordered alloys and semimetals, every crystal of over 24 atoms, and those with Pr, Nd or a noble gas. Eleven electron barriers with those metals, seven of them Cr's, were then 0.77 eV off, or 0.43 without Cr on BN, which was 2.2 eV too low. Three more were stopped unfinished.", "properties": {"electron barrier": {"bar": "missed, with an error in a change of substrate of 0.63 eV, against a bar of 0.40 and 1.31 for predicting no change", "least_change_taken_as_resolved": "0.65 eV"}, "hole barrier": {"bar": "missed, with an error in a change of substrate of 0.80 eV, against a bar of 0.40 and 1.71 for predicting no change", "least_change_taken_as_resolved": "0.8 eV"}}, "failed": {"a barrier's change between two metals on one substrate": "an error of 0.44 eV, against a bar of 0.40 and 0.38 for predicting no change", "work of separation": "an error in a change of 1.04 J/m², against a bar of 0.45 and 0.54 for predicting no change"}}, "known_limit": "Against measurements of liquid metals on crystals with a gap, this method's works of separation did worse than predicting no change. They are those of ideal, clean faces, and can be many times the measured ones, above all on diamond, SiC and nitrides. Our DFT code often warns that a k-mesh, which is shifted off Γ, lacks the crystal's symmetry. For 107 bulk crystals with that warning, the HSE06 gaps were within 0.1 eV of VASP's. Its effect on the slabs is untested.", "warnings": ["Spin–orbit coupling may close or invert As₂Te₃'s gap, which these edges don't allow for, so they may be out by a few tenths of an eV.", "Nothing tests how far the two crystals would react in time, or whether this interface could be grown. Other faces, endings or oxygen contents can give very different values."], "caution": "Some of these results are doubtful; see the notes after them.", "substrate": {"formula": "As2Te3", "space_group": "C2/m", "lattice_lengths_A": [14.653, 4.022, 10.022], "face": "(100)", "cells_in_the_ending": 1, "outer_planes_before_relaxing": "Te, AsTe at 1.3 Å, AsTe at 2.6 Å", "on_the_relaxed_bare_face": "each element's outermost atom lies at a depth of 0.0 Å for Te and 1.2 Å for As", "hse06_gap_eV": 0.67, "r2scan_rvv10_gap_without_spin_orbit_coupling_eV": 0.57, "spin_orbit_coupling_included": true, "bare_ionisation_energy_eV": 4.88, "bare_electron_affinity_eV": 4.22}, "film": {"formula": "ThNi2", "space_group": "P6/mmm", "lattice_lengths_A": [4.066, 4.066, 3.759], "face": "(10-11)", "cells_in_the_ending": 1, "outer_planes_before_relaxing": "Ni, Th at 0.4 Å, Ni at 0.9 Å, Ni at 2.6 Å", "on_the_relaxed_bare_face": "each element's outermost atom lies at a depth of 0.0 Å for Th and 0.0 Å for Ni", "note": "The lattice lengths are the unstrained crystal's, and the bare levels the strained film's.", "bare_work_function_eV": 3.29}, "fit": "2 cells of ThNi₂(10-11) on 1 of As₂Te₃(100), with [1-210] along [010], in 40.3 Å² and 70 atoms; the film is strained by −1.1% and −2.7% in the plane and +3.0% along its normal", "values": {"electron_barrier_eV": 0.22, "hole_barrier_eV": 0.44, "work_of_separation_J_per_m2": 2.1, "shortest_distance_across_A": 2.41, "interface_dipole_eV": -1.15}, "standard_errors": {}, "definitions": {"electron_barrier_eV": "The substrate's conduction edge less the Fermi level.", "hole_barrier_eV": "The Fermi level less the substrate's valence edge.", "work_of_separation_J_per_m2": "The energy to part the interface into two relaxed slabs, with the film still strained.", "shortest_distance_across_A": "The shortest distance between an atom of the substrate and one of the film.", "interface_dipole_eV": "How far joining raises the film's levels against the substrate's, from where a common vacuum level puts them."}, "search": ["the learned potential PET-MAD, with D3's dispersion, relaxed 32 placings, and has a work of separation of 2.09 J/m² for this one", "As₂Te₃ ends, before relaxing and in one cell of its face, in Te, AsTe at 1.3 Å, AsTe at 2.6 Å", "ThNi₂ ends, before relaxing and in one cell of its face, in Ni, Th at 0.4 Å, Ni at 0.9 Å, Ni at 2.6 Å"], "other_endings": [], "bonding": "shortest distance across 2.41 Å (Ni–As, the film's atom first); contacts within 1.17 times their covalent radii and 0.7 Å of both atoms' shortest: Ni–As 2.5 per nm² at 2.41 Å, Ni–Te 14.9 per nm² at 2.53–2.60 Å, Th–As 2.5 per nm² at 3.11 Å", "structure": {"cell_A": [[4.022, 0.0, 0.0], [0.0, 10.022, 0.0], [0.0, 0.0, 56.0]], "symbols": "Te As Te As Te Te As Te As Te Te As Te As Te Te As Te As Te Te As Te As Te Te As Te As Te Te As Te As Te Te As Te As Te Ni Th Ni Ni Th Ni Ni Th Ni Ni Th Ni Ni Th Ni Ni Th Ni Ni Th Ni Ni Th Ni Ni Th Ni Ni Th Ni", "substrate_atoms": 40, "positions_from_the_learned_potential_A": [[2.01, 5.13, 7.61], [4.02, 6.5, 8.81], [4.01, 1.83, 9.02], [2.0, 3.48, 10.15], [2.0, 8.78, 10.45], [4.02, 5.36, 11.17], [4.01, 0.61, 11.48], [2.0, 2.27, 12.6], [2.01, 7.55, 12.78], [0.0, 8.96, 13.98], [4.02, 4.61, 14.97], [2.01, 6.02, 16.18], [2.01, 1.3, 16.36], [4.02, 2.95, 17.47], [4.02, 8.18, 17.74], [2.01, 4.8, 18.52], [2.01, 0.01, 18.79], [4.02, 1.66, 19.9], [4.02, 6.96, 20.08], [2.01, 8.37, 21.29], [2.01, 4.02, 22.28], [0.0, 5.43, 23.48], [4.02, 0.71, 23.66], [2.01, 2.36, 24.77], [2.01, 7.59, 25.04], [4.02, 4.21, 25.83], [0.0, 9.44, 26.1], [2.01, 1.07, 27.21], [2.01, 6.37, 27.38], [0.0, 7.78, 28.59], [4.02, 3.43, 29.58], [2.01, 5.03, 30.44], [2.03, 0.38, 30.85], [4.01, 2.12, 32.07], [4.0, 7.33, 32.77], [2.03, 4.0, 32.88], [2.0, 9.06, 33.12], [3.95, 0.1, 35.93], [3.95, 2.8, 35.44], [1.92, 5.81, 36.05], [1.92, 5.24, 48.37], [3.93, 7.13, 48.39], [3.93, 4.12, 47.96], [1.93, 7.36, 46.38], [1.92, 4.51, 45.69], [3.94, 6.67, 45.37], [3.93, 5.12, 43.61], [1.92, 7.23, 43.16], [1.92, 4.33, 42.71], [1.93, 2.75, 40.95], [3.93, 4.8, 40.5], [1.93, 6.89, 40.15], [1.92, 5.18, 38.49], [3.93, 7.45, 38.04], [3.93, 4.49, 37.11], [3.93, 0.23, 48.37], [1.92, 2.12, 48.39], [1.92, 9.13, 47.96], [3.94, 2.35, 46.38], [3.93, 9.52, 45.69], [1.93, 1.65, 45.37], [1.92, 0.11, 43.61], [3.93, 2.22, 43.16], [3.93, 9.34, 42.71], [3.94, 7.74, 41.0], [1.93, 9.88, 40.58], [3.94, 1.93, 40.12], [3.95, 0.25, 38.53], [1.93, 2.46, 37.75], [1.94, 9.6, 37.4]], "relaxed_positions_A": [[2.01, 5.13, 7.61], [4.02, 6.5, 8.81], [4.01, 1.83, 9.02], [2.0, 3.48, 10.15], [2.0, 8.78, 10.45], [4.02, 5.36, 11.17], [4.01, 0.61, 11.48], [2.0, 2.27, 12.6], [2.01, 7.55, 12.78], [0.0, 8.96, 13.98], [4.02, 4.61, 14.97], [2.01, 6.02, 16.18], [2.01, 1.3, 16.36], [4.02, 2.95, 17.47], [4.02, 8.18, 17.74], [2.01, 4.8, 18.52], [2.01, 0.01, 18.79], [4.02, 1.66, 19.9], [4.02, 6.96, 20.08], [2.01, 8.37, 21.29], [2.01, 4.02, 22.28], [0.0, 5.43, 23.48], [4.02, 0.71, 23.66], [2.01, 2.36, 24.77], [2.01, 7.59, 25.04], [4.02, 4.21, 25.83], [0.0, 9.44, 26.1], [2.01, 1.07, 27.21], [2.01, 6.37, 27.38], [0.0, 7.78, 28.59], [4.02, 3.43, 29.58], [2.01, 5.07, 30.25], [2.01, 0.76, 31.22], [4.01, 2.58, 32.46], [4.01, 7.53, 32.78], [2.01, 4.53, 32.85], [2.0, 9.23, 33.33], [3.99, 0.04, 36.01], [4.02, 2.69, 35.39], [1.97, 5.71, 36.06], [1.97, 5.16, 48.46], [3.99, 7.06, 48.48], [3.98, 4.04, 48.04], [1.99, 7.29, 46.47], [1.98, 4.44, 45.77], [4.0, 6.59, 45.45], [3.98, 5.05, 43.69], [1.97, 7.16, 43.24], [1.97, 4.26, 42.8], [1.97, 2.69, 41.03], [3.98, 4.74, 40.51], [1.97, 6.84, 40.19], [1.97, 5.1, 38.51], [3.98, 7.37, 38.06], [3.98, 4.42, 37.07], [3.98, 0.15, 48.46], [1.98, 2.04, 48.48], [1.97, 9.05, 48.04], [4.0, 2.28, 46.47], [3.99, 9.45, 45.77], [1.99, 1.58, 45.45], [1.97, 0.04, 43.69], [3.98, 2.15, 43.24], [3.98, 9.27, 42.8], [3.98, 7.67, 41.08], [1.97, 9.79, 40.56], [3.98, 1.86, 40.2], [3.99, 0.24, 38.55], [1.99, 2.4, 37.77], [1.98, 9.49, 37.47]], "largest_force_eV_per_A": 0.078}, "notes_on_the_results": {"warnings": ["The joined cell has rearranged, moving an atom of As in As₂Te₃ by 3.2 Å, and another search could end elsewhere.", "The crystals have begun to react or mix, and the values include that. These atoms have lost at least half of their shortest bonds to their own crystal, and are bonded to the other: 1 As of As₂Te₃ (from Te to Ni) and 1 Te of As₂Te₃ (from As to Ni)."]}, "run_times": ["structure search with the learned potential PET-MAD and D3 (70 atoms): 156 s on 16 vCPUs (AMD EPYC).", "r²SCAN+rVV10 potentials and edges of a bulk crystal in our DFT code (10 atoms): 6 s on 16 vCPUs (AMD EPYC).", "HSE06 band edges of a bulk crystal in our DFT code (10 atoms): 19 s on 16 vCPUs (AMD EPYC).", "r²SCAN+rVV10 relaxation of a slab in our DFT code, 3 runs (30 to 70 atoms): 52 to 1,159 s each on 16 vCPUs (AMD EPYC, Intel Xeon).", "r²SCAN+rVV10 single point of a slab in our DFT code, 3 runs (30 to 70 atoms): 45 to 433 s each on 16 vCPUs (AMD EPYC, Intel Xeon)."]}